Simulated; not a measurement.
{"formula": "Fr3Mg2H7", "space_group": "I4/mmm", "property": "relaxed structure and formation energy", "method": {"name": "r²SCAN", "program": "dft", "known_error": "On compounds other than oxides and halides in our tests, it missed measured formation enthalpies by 0.06 eV per atom and volumes by 1.6% on average."}, "notes": ["The values with spin–orbit coupling rest on a further run, with no atom moved. All the others leave it out.", "The hull is built from a list of measured and predicted phases of these elements, in the same method. Most of those were relaxed by a learned potential and then loosely by DFT, which in a few left the potential's cell as it was.", "The formation energy leaves out zero-point energy, which matters with so much hydrogen.", "A label such as Fr1 counts that element's sites, in the structure's order.", "The formation energy is relative to bcc Fr (a calculated form, as the solid has never been made), hcp Mg and H₂ molecules.", "Our list of phases has no other structure of this formula, so none was compared.", "Nearly all the compounds of Fr from which the hull is built are copies of like elements' compounds, so a missing competing phase is likelier than usual.", "Francium has no stable isotope, so this crystal is radioactive.", "The gap in r²SCAN is typically 20 to 30% too narrow, by our tests."], "structure": {"cell": {"a": 4.337, "c": 23.854}, "sites": [["Fr", "2a", 0, 0, 0], ["Fr", "4e", 0, 0, 0.1842], ["Mg", "4e", 0, 0, 0.4101], ["H", "2b", 0, 0, 0.5], ["H", "4e", 0, 0, 0.3295], ["H", "8g", 0, 0.5, 0.0912]], "relaxed_in": "r²SCAN", "before_relaxation": {"source": "a guess, made by putting other elements into another crystal's structure, with its cell estimated from like compounds, by learned potentials and a fit to DFT's volumes", "space_group": "I4/mmm", "cell": {"a": 4.359, "c": 23.744}, "sites": [["Fr", "2a", 0, 0, 0], ["Fr", "4e", 0, 0, 0.1824], ["Mg", "4e", 0, 0, 0.4104], ["H", "2b", 0, 0, 0.5], ["H", "4e", 0, 0, 0.3275], ["H", "8g", 0, 0.5, 0.0913]]}}, "values": {"formation_energy_eV_per_atom": -0.247, "energy_above_hull_meV_per_atom": 52, "band_gap_eV": 3.22, "gap_is_direct": false, "least_direct_gap_eV": 3.76, "density_g_per_cm3": 5.36, "volume_Å3_per_atom": 18.7, "magnetic_order": "none", "formation_energy_with_spin_orbit_eV_per_atom": -0.251, "band_gap_with_spin_orbit_eV": 3.2, "least_direct_gap_with_spin_orbit_eV": 3.75, "dimensions_of_bonding": 3, "is_polar": false, "nearest_neighbours_Å": {"Mg–H": 1.92, "Fr–H": 3.07}, "neighbours": {"Fr1": "12 H at 3.07 Å [FrH₁₂ cuboctahedron]", "Fr2": "9 H (4 at 3.08, 4 at 3.10 and 1 at 3.47 Å)", "Mg": "6 H (1 at 1.92, 1 at 2.14 and 4 at 2.17 Å) [MgH₆ octahedron, uneven bonds]", "H1": "2 Mg at 2.14 Å (180° apart) and 4 Fr at 3.07 Å", "H2": "1 Mg at 1.92 Å and 5 Fr (4 at 3.08 and 1 at 3.47 Å)", "H3": "2 Mg at 2.17 Å (178° apart) and 4 Fr (2 at 3.07 and 2 at 3.10 Å)"}, "shortest_distances_of_other_pairs_Å": {"Fr–Mg": 3.74}, "lowest_mixture_of_other_formulas": [{"formula": "Fr4Mg3H10", "space_group": "Cmce", "share_of_atoms": 0.85, "formation_energy_eV_per_atom": -0.304, "structure_is_by_analogy": true}, {"formula": "Fr3MgH5", "space_group": "I4/mcm", "share_of_atoms": 0.15, "formation_energy_eV_per_atom": -0.27, "structure_is_by_analogy": true}], "energy_above_that_mixture_meV_per_atom": 52}, "notes_on_the_results": {"notes": ["DFT reaches this structure both by itself and after a learned potential has taken the relaxation's first steps. No distortion of lower symmetry was looked for, except any that an order of spins or orbitals brings, so the crystal may be unstable against one.", "Through its 6 H, Mg shares corners with 5 Mg (Mg–H–Mg 178 to 180°). That count leaves out Fr.", "The relaxed crystal is itself among the listed phases, one built by analogy with a form of Cs₃Mg₂H₇.", "No moments survive from a start with parallel spins.", "The band gap is indirect, from a point near k = (0.46, 0, 0) to the zone-boundary point k = (0.5, 0.5, 0.5). The least direct gap lies at the zone-boundary point k = (0.5, 0, 0.5). Here k is in the reciprocal axes of the conventional cell."]}, "run_times": {"relaxation_and_ground_state": ["The learned potential PET-MAD, first guess at the structure, which DFT may not use (12 atoms): 14 s on 4 vCPUs (Intel Xeon).", "r²SCAN single point, 4 runs (12 atoms): from 6 s (25 k-points) to 36 s (49 k-points, spin-polarised) on 4 vCPUs (Intel Xeon), summing to 93 s.", "r²SCAN relaxation, 3 runs (12 atoms): from 15 s (49 k-points, 2 steps) to 72 s (49 k-points, 9 steps) on 4 vCPUs (Intel Xeon), summing to 1.9 min.", "r²SCAN single point with band energies, 3 runs (12 atoms, 49 k-points): from 11 s (bands at 24 k-points) to 19 s (bands at 48 k-points) on 4 vCPUs (Intel Xeon), summing to 43 s.", "r²SCAN+SOC single point with band energies (12 atoms, 25 k-points, bands at 11 k-points): 15 s on 16 vCPUs (Intel Xeon).", "Together these used 22 vCPU-minutes."]}}